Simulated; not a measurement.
{"material": "Pmmn TaNi₃(010) on P6₃/mmc InSe(0001)", "family": "metals on semiconductors and insulators", "design": {"substrate": "InSe", "film": "TaNi3", "fit": 1}, "method": "One abrupt interface between two stoichiometric slabs in vacuum, at 0 K, with the film strained to the substrate. Indices are on the axes of each space group's standard setting. Each crystal was relaxed beforehand in r²SCAN+rVV10 in VASP. The learned potential PET-MAD ranked its faces and endings, and with D3 chose the arrangement, and but for magnetic metals and some other magnets set the film's thinning and inner displacements and each slab's far face, which DFT holds as they are. r²SCAN+rVV10 in our DFT code (PAW, 480 eV, dipole correction) relaxed up to 6 Å on each side of the interface, and the same atoms of each slab alone, for up to three pairs of endings. The values are those of the pair with the highest work of separation less the cost of its two cuts, which is the potential's less what the bare slabs gain in DFT. Band edges are those of the unstrained bulk crystals in HSE06, plus any spin–orbit shift from r²SCAN in VASP, lined up by the atoms' potentials in each slab's middle, and followed to the interface along any field there.", "check_against_measurements": {"summary": "The barriers were compared with published measurements on 249 pairs, whatever face was measured and with a pair's two barriers related by its measured gap, and were 0.45 eV off for electrons and 0.53 for holes (root mean square), with the largest misses on wide gaps. Their differences between two substrates under one metal beat predicting none, though for electrons only narrowly without the gaps of over 5 eV, but those between two metals on one substrate didn't: they were 0.44 eV off against 0.38, though 70% of those measured at 0.2 eV or more had the right sign. The works were compared with those of 62 pairs, mostly from liquid drops on ceramics or glass and then raised by 28% (the median by which the solid metals' calculated surface energies exceed their liquids' measured surface tensions), and were 0.76 J/m² too high on average, most of all on nitrides, SiC and diamond, and their differences were worse than predicting none (1.04 against 0.54 J/m²). The dipole is unchecked. Where two metals' barriers were calculated to differ by 0.65 eV or more, the measured difference was typically a third of that, so a ranking of metals is the calculation's, and may not hold in real contacts. The 25 electron barriers that were calculated at 0.6 eV or less, with 1.5 eV or more for holes, were 0.5 eV too low on average. About a fifth of the library was added after this comparison: most of its magnets, ordered alloys and semimetals, every crystal of over 24 atoms, and those with Pr, Nd or a noble gas. Eleven electron barriers with those metals, seven of them Cr's, were then 0.77 eV off, or 0.43 without Cr on BN, which was 2.2 eV too low. Three more were stopped unfinished.", "properties": {"electron barrier": {"bar": "missed, with an error in a change of substrate of 0.63 eV, against a bar of 0.40 and 1.31 for predicting no change", "least_change_taken_as_resolved": "0.65 eV"}, "hole barrier": {"bar": "missed, with an error in a change of substrate of 0.80 eV, against a bar of 0.40 and 1.71 for predicting no change", "least_change_taken_as_resolved": "0.8 eV"}}, "failed": {"a barrier's change between two metals on one substrate": "an error of 0.44 eV, against a bar of 0.40 and 0.38 for predicting no change", "work of separation": "an error in a change of 1.04 J/m², against a bar of 0.45 and 0.54 for predicting no change"}}, "known_limit": "Against measurements of liquid metals on crystals with a gap, this method's works of separation did worse than predicting no change. They are those of ideal, clean faces, and can be many times the measured ones, above all on diamond, SiC and nitrides.", "warnings": ["Nothing tests how far the two crystals would react in time, or whether this interface could be grown. Other faces, endings or oxygen contents can give very different values."], "substrate": {"formula": "InSe", "space_group": "P6_3/mmc", "lattice_lengths_A": [4.026, 4.026, 16.911], "face": "(0001)", "cells_in_the_ending": 1, "outer_planes_before_relaxing": "Se, In at 1.3 Å", "on_the_relaxed_bare_face": "each element's outermost atom lies at a depth of 0.0 Å for Se and 1.3 Å for In", "hse06_gap_eV": 1.12, "r2scan_rvv10_gap_without_spin_orbit_coupling_eV": 0.81, "spin_orbit_coupling_included": true, "bare_ionisation_energy_eV": 5.69, "bare_electron_affinity_eV": 4.57}, "film": {"formula": "TaNi3", "space_group": "Pmmn", "lattice_lengths_A": [4.198, 5.043, 4.493], "face": "(010)", "cells_in_the_ending": 1, "outer_planes_before_relaxing": "Ni₂, TaNi at 1.3 Å, Ni₂ at 2.5 Å", "on_the_relaxed_bare_face": "each element's outermost atom lies at a depth of 0.0 Å for Ni and 1.2 Å for Ta", "note": "The lattice lengths are the unstrained crystal's, and the bare levels the strained film's.", "bare_work_function_eV": 4.81}, "fit": "3 cells of TaNi₃(010) on 4 of InSe(0001), with [100] along [11-20], in 56.1 Å² and 108 atoms; the film is strained by +3.5% and −4.1% in the plane and +0.5% along its normal", "values": {"electron_barrier_eV": 0.25, "hole_barrier_eV": 0.87, "work_of_separation_J_per_m2": 1.4, "shortest_distance_across_A": 2.26, "interface_dipole_eV": -0.02}, "standard_errors": {"work_of_separation_J_per_m2": 0.03, "interface_dipole_eV": 0.45, "shortest_distance_across_A": 0.05}, "definitions": {"electron_barrier_eV": "The substrate's conduction edge less the Fermi level.", "hole_barrier_eV": "The Fermi level less the substrate's valence edge.", "work_of_separation_J_per_m2": "The energy to part the interface into two relaxed slabs, with the film still strained.", "shortest_distance_across_A": "The shortest distance between an atom of the substrate and one of the film.", "interface_dipole_eV": "How far joining raises the film's levels against the substrate's, from where a common vacuum level puts them.", "standard_errors": "Rough allowances for tied endings, a field in a slab, charge in r²SCAN's bands or a semimetal's gap on the k-mesh. They aren't statistical, and leave out the method's own error."}, "search": ["the learned potential PET-MAD, with D3's dispersion, relaxed 48 placings of 3 pairs of endings, and has a work of separation of 1.49 J/m² for this one", "InSe ends, before relaxing and in one cell of its face, in Se, In at 1.3 Å", "TaNi₃ ends, before relaxing and in one cell of its face, in Ni₂, TaNi at 1.3 Å, Ni₂ at 2.5 Å"], "other_endings": ["in the same DFT with TaNi₃ ending in TaNi, Ni₂ at 1.3 Å, TaNi at 2.5 Å, which ranks 0.06 J/m² behind: electron barrier 0.25 eV, hole barrier 0.87 eV, dipole −0.92 eV and work of separation 1.33 J/m², with a bare work function of 3.91 eV for TaNi₃ and Ni–Se nearest across (its joined cell's furthest atom, of In, moved 2.11 Å; less sure, for a rearranged joined cell)", "in the same DFT with TaNi₃ ending in Ni, TaNi at 1.3 Å, Ni₂ at 2.5 Å (the cut goes through a plane of Ni₂, and leaves it partly filled, with Ni), which ranks 0.17 J/m² behind: electron barrier 0.45 eV, hole barrier 0.67 eV, dipole −0.50 eV and work of separation 1.46 J/m², with a bare work function of 4.52 eV for TaNi₃ and Ni–Se nearest across (its joined cell's furthest atom, of In, moved 2.16 Å; less sure, for a rearranged joined cell)", "another pair of endings ties with the first, in this ranking or in the potential's alone, so its values could have come first"], "bonding": "shortest distance across 2.26 Å (Ni–Se, the film's atom first); contacts within 1.17 times their covalent radii and 0.7 Å of both atoms' shortest: Ni–Se 14.3 per nm² at 2.26–2.84 Å, Ta–Se 1.8 per nm² at 2.85 Å", "structure": {"cell_A": [[4.026, 0.0, 0.0], [0.0, 13.945, 0.0], [0.0, 0.0, 50.4]], "symbols": "Se In In Se Se In In Se Se In In Se Se In In Se Se In In Se Se In In Se Se In In Se Se In In Se Se In In Se Se In In Se Se In In Se Se In In Se Ta Ni Ni Ni Ta Ni Ni Ni Ta Ni Ni Ni Ta Ni Ni Ni Ta Ni Ni Ni Ta Ni Ni Ni Ta Ni Ni Ni Ta Ni Ni Ni Ta Ni Ni Ni Ta Ni Ni Ni Ta Ni Ni Ni Ta Ni Ni Ni Ta Ni Ni Ni Ta Ni Ni Ni Ta Ni Ni Ni", "substrate_atoms": 48, "positions_from_the_learned_potential_A": [[0.01, 2.33, 7.42], [2.02, 1.17, 8.69], [2.01, 1.16, 11.49], [0.0, 2.32, 12.76], [2.01, 1.16, 15.89], [0.0, 2.32, 17.16], [0.0, 2.32, 19.95], [2.01, 1.16, 21.21], [0.0, 2.32, 24.34], [2.0, 1.16, 25.59], [2.1, 1.18, 28.4], [0.06, 2.43, 29.66], [2.02, 5.82, 7.42], [0.01, 4.66, 8.69], [0.0, 4.65, 11.49], [2.01, 5.81, 12.76], [0.0, 4.65, 15.89], [2.01, 5.81, 17.16], [2.01, 5.81, 19.95], [0.0, 4.65, 21.21], [2.01, 5.81, 24.34], [0.0, 4.66, 25.6], [0.04, 4.82, 28.42], [2.12, 5.68, 30.08], [0.01, 9.3, 7.42], [2.02, 8.14, 8.69], [2.01, 8.13, 11.49], [0.0, 9.3, 12.76], [2.01, 8.13, 15.89], [0.0, 9.3, 17.16], [0.0, 9.3, 19.95], [2.01, 8.13, 21.21], [0.0, 9.3, 24.34], [2.01, 8.13, 25.6], [2.04, 7.9, 28.42], [0.06, 9.14, 29.73], [2.02, 12.79, 7.42], [0.01, 11.63, 8.69], [0.0, 11.62, 11.49], [2.01, 12.78, 12.76], [0.0, 11.62, 15.89], [2.01, 12.78, 17.16], [2.01, 12.78, 19.95], [0.0, 11.62, 21.21], [2.01, 12.78, 24.34], [4.02, 11.62, 25.59], [0.07, 11.5, 28.42], [2.05, 12.76, 29.73], [3.05, 0.4, 42.85], [1.03, 11.16, 42.98], [3.04, 11.96, 41.8], [1.03, 13.37, 41.74], [1.03, 11.03, 40.51], [3.04, 0.17, 40.47], [1.03, 13.39, 39.23], [3.05, 11.95, 39.18], [3.05, 0.36, 37.94], [1.03, 11.21, 37.94], [3.05, 11.94, 36.71], [1.04, 13.37, 36.67], [1.03, 11.01, 35.4], [3.05, 0.18, 35.44], [1.04, 13.38, 34.22], [3.05, 11.94, 34.16], [3.07, 0.37, 32.97], [1.01, 11.23, 32.85], [3.04, 12.02, 31.73], [1.06, 13.48, 31.76], [3.05, 5.05, 42.85], [1.03, 1.87, 42.98], [3.04, 2.67, 41.8], [1.03, 4.07, 41.74], [1.03, 1.74, 40.51], [3.04, 4.82, 40.47], [1.03, 4.09, 39.23], [3.05, 2.65, 39.18], [3.05, 5.01, 37.94], [1.03, 1.91, 37.94], [3.05, 2.65, 36.7], [1.03, 4.08, 36.65], [1.04, 1.73, 35.39], [3.05, 4.82, 35.42], [1.04, 4.09, 34.17], [3.06, 2.66, 34.15], [3.05, 5.01, 32.91], [1.08, 1.92, 32.85], [3.12, 2.63, 31.74], [1.11, 4.13, 31.64], [3.05, 9.69, 42.85], [1.03, 6.51, 42.98], [3.04, 7.32, 41.8], [1.03, 8.72, 41.74], [1.03, 6.38, 40.51], [3.04, 9.47, 40.47], [1.03, 8.74, 39.23], [3.05, 7.3, 39.18], [3.05, 9.65, 37.94], [1.03, 6.56, 37.94], [3.05, 7.28, 36.69], [1.03, 8.72, 36.67], [1.03, 6.37, 35.39], [3.04, 9.45, 35.43], [1.03, 8.71, 34.22], [3.04, 7.3, 34.1], [3.01, 9.68, 32.95], [1.02, 6.55, 32.84], [3.0, 7.27, 31.64], [0.95, 8.8, 31.8]], "relaxed_positions_A": [[0.01, 2.33, 7.42], [2.02, 1.17, 8.69], [2.01, 1.16, 11.49], [0.0, 2.32, 12.76], [2.01, 1.16, 15.89], [0.0, 2.32, 17.16], [0.0, 2.32, 19.95], [2.01, 1.16, 21.21], [0.0, 2.32, 24.34], [2.01, 1.17, 25.6], [2.04, 1.33, 28.43], [0.01, 2.63, 29.64], [2.02, 5.82, 7.42], [0.01, 4.66, 8.69], [0.0, 4.65, 11.49], [2.01, 5.81, 12.76], [0.0, 4.65, 15.89], [2.01, 5.81, 17.16], [2.01, 5.81, 19.95], [0.0, 4.65, 21.21], [2.01, 5.81, 24.34], [0.02, 4.66, 25.63], [-0.1, 5.17, 28.43], [1.97, 5.6, 30.37], [0.01, 9.3, 7.42], [2.02, 8.14, 8.69], [2.01, 8.13, 11.49], [0.0, 9.3, 12.76], [2.01, 8.13, 15.89], [0.0, 9.3, 17.16], [0.0, 9.3, 19.95], [2.01, 8.13, 21.21], [0.0, 9.3, 24.34], [2.0, 8.15, 25.61], [2.47, 7.8, 28.36], [0.44, 9.17, 29.6], [2.02, 12.79, 7.42], [0.01, 11.63, 8.69], [0.0, 11.62, 11.49], [2.01, 12.78, 12.76], [0.0, 11.62, 15.89], [2.01, 12.78, 17.16], [2.01, 12.78, 19.95], [0.0, 11.62, 21.21], [2.01, 12.78, 24.34], [4.03, 11.6, 25.6], [0.12, 11.56, 28.43], [2.08, 12.87, 29.74], [3.02, 0.38, 42.89], [1.01, 11.14, 43.02], [3.02, 11.94, 41.84], [1.0, 13.35, 41.78], [1.0, 11.01, 40.55], [3.02, 0.15, 40.51], [1.01, 13.37, 39.27], [3.02, 11.93, 39.22], [3.02, 0.34, 37.98], [1.01, 11.19, 37.99], [3.02, 11.91, 36.73], [1.0, 13.36, 36.72], [1.0, 10.98, 35.43], [3.02, 0.15, 35.48], [1.01, 13.34, 34.27], [3.01, 11.91, 34.19], [3.04, 0.33, 33.0], [0.98, 11.21, 32.86], [3.0, 11.99, 31.75], [1.04, 13.44, 31.8], [3.02, 5.03, 42.89], [1.01, 1.85, 43.02], [3.02, 2.65, 41.84], [1.0, 4.05, 41.78], [1.0, 1.72, 40.55], [3.02, 4.8, 40.51], [1.01, 4.07, 39.27], [3.02, 2.63, 39.22], [3.02, 4.99, 37.98], [1.01, 1.89, 37.99], [3.02, 2.62, 36.73], [1.01, 4.07, 36.7], [1.01, 1.7, 35.43], [3.02, 4.81, 35.45], [1.01, 4.05, 34.23], [3.03, 2.63, 34.18], [3.01, 4.98, 32.95], [1.05, 1.85, 32.89], [3.09, 2.56, 31.76], [1.05, 3.99, 31.75], [3.02, 9.67, 42.89], [1.01, 6.49, 43.02], [3.02, 7.3, 41.84], [1.0, 8.7, 41.78], [1.0, 6.36, 40.55], [3.02, 9.45, 40.51], [1.01, 8.72, 39.27], [3.02, 7.28, 39.22], [3.02, 9.63, 37.98], [1.01, 6.54, 37.99], [3.02, 7.26, 36.72], [1.01, 8.71, 36.71], [1.0, 6.34, 35.42], [3.02, 9.43, 35.46], [0.99, 8.69, 34.24], [3.01, 7.27, 34.15], [2.97, 9.66, 32.98], [0.97, 6.54, 32.85], [2.96, 7.31, 31.7], [0.89, 8.81, 31.78]], "largest_force_eV_per_A": 0.039}, "run_times": ["structure search with the learned potential PET-MAD and D3 (108 atoms): 196 s on 16 vCPUs (AMD EPYC).", "r²SCAN+rVV10 potentials and edges of a bulk crystal in our DFT code (8 atoms): 8 s on 16 vCPUs (Intel Xeon).", "HSE06 band edges of a bulk crystal in our DFT code (8 atoms): 14 s on 16 vCPUs (Intel Xeon).", "r²SCAN+rVV10 relaxation of a slab in our DFT code, 7 runs (48 to 108 atoms): 61 to 1,165 s each on 16 vCPUs (Intel Xeon).", "r²SCAN+rVV10 single point of a slab in our DFT code, 7 runs (48 to 108 atoms): 66 to 426 s each on 16 vCPUs (Intel Xeon)."]}